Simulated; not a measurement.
{"title": "A molecule breaks one of a surface atom's bonds (the etchant: HF; the proton's relay: H₂O; the surface: amorphous Si₂N₂O with 1.7 NH₂, 3.4 OH and 3.4 NH per nm²; the site: 2; the bond: to *O (a back bond); the atom's end groups: F₃; the atom's bonds to the solid: 1; the earlier steps: 2 × HF)", "sort": "a molecule breaks one of a surface atom's bonds", "series": [{"series": "A molecule breaks one of a surface atom's bonds (the etchant: HF; the surface: amorphous Si₂N₂O with 1.7 NH₂, 3.4 OH and 3.4 NH per nm²; the site: 2; the bond: to *O (a back bond); the atom's end groups: F₃; the atom's bonds to the solid: 1; the earlier steps: 2 × HF)", "what_changes": "the proton's relay", "here": "H₂O"}, {"series": "A molecule breaks one of a surface atom's bonds (the etchant: HF; the proton's relay: H₂O; the atom's end groups: F₃; the atom's bonds to the solid: 1; the earlier steps: 2 × HF; the kind of bond: one to the solid)", "what_changes": "the surface and its site", "here": "amorphous Si₂N₂O with 1.7 NH₂, 3.4 OH and 3.4 NH per nm²; site 2; (*O)SiF₃; bond to *O (a back bond)"}, {"series": "A molecule breaks one of a surface atom's bonds (the etchant: HF; the proton's relay: H₂O; the surface: amorphous Si₂N₂O with 1.7 NH₂, 3.4 OH and 3.4 NH per nm²; the site: 2; the atom's end groups at first: F; the kind of bond: one to the solid; the earlier steps' gas: HF)", "what_changes": "the number of earlier steps on that atom, and where an atom has unlike bonds the one that breaks", "here": "2, (*O)SiF₃, bond to *O (a back bond)"}], "method": "The structures were to be converged with r²SCAN+rVV10 on a slab, in VASP 6.6.1, after any search for them with a learned potential.", "no_result": "An earlier step's product didn't relax, or didn't hold together, in DFT. ", "run_times": ["r²SCAN+rVV10 relaxation in VASP, with the learned potential PET-MAD choosing the steps (113 atoms): 473 s on 16 vCPUs (AMD EPYC).", "r²SCAN+rVV10 single point in VASP, after a rough start in RPBE, 3 runs (113 to 115 atoms): 223 to 973 s each on 32 vCPUs (AMD EPYC, Intel Xeon).", "search for the lowest product with the learned potential PET-MAD and D3(BJ) (115 atoms): 600 s on 16 vCPUs (AMD EPYC).", "r²SCAN+rVV10 relaxation in VASP, with the learned potential PET-MAD choosing the steps, 2 runs (113 to 115 atoms): 249 to 368 s each on 32 vCPUs (AMD EPYC).", "r²SCAN+rVV10 relaxation of a molecule in VASP, with the learned potential PET-MAD choosing the steps (2 atoms): 112 s on 8 vCPUs (AMD EPYC).", "r²SCAN+rVV10 single point of a molecule in VASP, after a rough start in RPBE (2 atoms): 94 s on 8 vCPUs (AMD EPYC)."]}